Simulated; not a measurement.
{"series": "Thermal ALD on PtSi(011) from Pt(CH3)2(cod)", "what_changes": "the co-reactant", "about": "These values are gathered from the members' own records, and the series may have further members that aren't given here. A pair of members is compared in the methods that have both. The methods disagree on it if two put it in opposite orders, each by more than any stated margin, and it's otherwise too close to tell if one is within that margin. Signs are counted likewise. A percentage is null where the mean size is within the margin. Agreement between methods doesn't show that they're right.", "quantities": [{"quantity": "the lowest temperature at which the film grows, limited or not, in K", "methods_and_checks": ["Our own mean-field simulations of thermal ALD on one face of the film, every 25 °C from 50 to 650 °C, with rate constants from plane-wave DFT: rev-vdW-DF2's structures and vibrations, and each functional's single points. Doses are 10 Pa of the precursor for 2 s and 100 Pa of each co-reactant for 10 s. optB88-vdW is close kin to rev-vdW-DF2, and RPBE has no dispersion, which can give a molecule a false barrier to landing. The model has only the film's own surface and buries free carbon only where a quantity says so, so it can miss the decomposition that ends a real window. It assumes that by-products never return, so that an uphill cycle can run, that a dose of Si or B limits itself, and that just one layer of a compound film can react in a cycle, and mixes freely. It also assumes that H and a co-reactant's own species don't crowd the precursor's, though in DFT's layers they do. Many windows rest on that, so a note gives rev-vdW-DF2's value with shared crowding where it differs. Each cycle has its own list of steps, whose choice can change a carbon-bearing precursor's growth hundreds of times, and decide whether there is any. A full layer can jam, since a step's products need their whole size in it, which can give a false lack of growth. Growth can be very sensitive to those sizes: making one residue 7% smaller cut one cycle's a hundredfold, and giving fragments that differ only in H their own sizes, in place of one, moved some onsets by over 200 K, in several functionals alike. Growth counts as the film's where it's near its composition, the precursor doesn't go on depositing with its residues, and no one foreign solid stays favoured, with over one atom a nm² of its foreign elements on the face, through all the doses (in unlimited growth, the precursor's) of the last cycle, or of most of the last ones where they swing. One usually is after some dose, so a real film may be impure. Growth doesn't count as self-limited where a longer dose of the precursor, or of a co-reactant with Al or Zn, was found to raise the deposit steeply, to several layers. All four functionals put every checked deposition from a halide, a carbonyl or RuO4 too far uphill, by about half of its enthalpy's mean size, so a lack of growth, or etching, may be false even where they agree. This model missed our pass mark against published processes (70% of each outcome right, and temperatures within 50 K, better than guessing their median and 75% in order). So did an earlier version, whose cases guided its changes. It ran at its own doses, on flat faces, and is fitted to no case, but wasn't built blind to any. Growth counted, self-limited or not, at any temperature that the paper tried, unless one foreign solid stayed favoured. The figures are rev-vdW-DF2's. Its new cases are too few for a pass. Of 6 processes that grew the metal, it grew it in 3, but all of those are just old cases with one more dose. In 6 that grew an oxide or a nitride, it grew no metal, but nothing else either. For 7 precursors, its temperatures of decomposition were a mean 219 K from the published ones (42% of the absolute temperature; +162 K with its sign), or 120 K (23%; +40 K) if their carbon can become graphite, against 85 K for guessing their median. Many of the published ones are only upper bounds, and one is disputed. On the old cases, which are no test of the changes, it grew the metal in 19 of the 24 that did (RPBE in 4, and rev-vdW-DF2 in 2 if every adsorbate crowds every other), and wrongly in 3 of the 11 that didn't. It was off by 78 K (16%; +58 K) in 18 lowest reported temperatures of growth, against 47 K for guessing, and by 267 K (50%; +255 K) in 8 of decomposition, or 126 K (24%; +37 K) with graphite, against 86 K. Temperatures outside 50 to 650 °C count as those ends, and without graphite 9 of the 15 precursors didn't decompose below 650 °C. Most of the processes that grew the metal burn the ligands of Ru, Rh or Ir, and none confirms the model's growth from a chloride, or of a silicide or an aluminide. The model also missed our pass mark on published processes for Co, Cu, Ni, Pt, W and four nitrides, with no silicide or aluminide among them. They were listed beforehand, but the model was then changed after runs on closely related cycles, and a few weren't calculated. In rev-vdW-DF2 it grew the metal in 13 of 15 that did (7 if every adsorbate crowds every other, and 4 in RPBE), though two of those were only a Cu precursor's own decomposition. The count stayed at 13 until more of nitrogen's steps were added, which made it 14, but that came after these results had been seen, so the gain is no test. It grew the metal in just 2 of 12 more that had been set aside as poorer tests. It grew a conducting nitride in 2 of 10 that did, and only from 450 °C. Of 28 that gave an oxide, another nitride or nothing, it wrongly grew the conductor in 11 (4 with that crowding), and nothing in 14. With O₂ or O₃ as the only co-reactant, all 12 processes of Co, Cu, Ni and W really gave oxides, but it gave the metal in 7. It was off by a mean 122 K (23% of the absolute temperature; +89 K with its sign) in 11 lowest reported temperatures of growth, most of all on the nitrides, against 79 K for guessing their median. In 11 temperatures of decomposition, many only bounds and none on Cu or Ni, it was off by 264 K (51%; +264 K), or 135 K (26%; +84 K) with graphite, against 66 K. Those figures count as 650 °C the 2 that didn't grow below that, and the 7 that didn't decompose (1 with graphite)."], "members": [{"member": "Si2Cl6 and then H2", "note": "None up to 923 K in r²SCAN+rVV10, optB88-vdW and RPBE. With shared crowding, none. The cycles already deposit from 773 K in rev-vdW-DF2 (solid SiC) and 798 K in optB88-vdW (solid C), and only the favouring of that solid keeps this from counting. How much of it would form wasn't calculated. At 600 to 650 °C in rev-vdW-DF2 the deposit's ratio of Si to Pt is over an eighth off 1, so some or all of it is another silicide or the metal, though it counts as PtSi. Any metal from the precursor by itself grows at this compound face's rates, though it would soon cover the face, so such growth may be false. The precursor's carbon has no sink in the model's main runs, so any that stays shuts the face, and limits the growth by assumption. A lack of deposition by the precursor alone, or a window's upper end, is therefore no sign that it's stable. In the other limit, if its carbon can also become graphite with no barrier, which may be too easy, the precursor alone first goes on depositing at 550 °C in rev-vdW-DF2. Only bare C atoms and chains become graphite, so any other fragments can jam the face, and delay that by over 100 K. ", "rev-vdW-DF2": 873.0}, {"member": "Si2H6", "note": "None up to 923 K in rev-vdW-DF2, r²SCAN+rVV10, optB88-vdW and RPBE. The cycles already deposit from 898 K in rev-vdW-DF2 (solid C), 898 K in optB88-vdW (solid SiC) and 848 K in RPBE (solid C), and only the favouring of that solid keeps this from counting. How much of it would form wasn't calculated. Any metal from the precursor by itself grows at this compound face's rates, though it would soon cover the face, so such growth may be false. The precursor's carbon has no sink in the model's main runs, so any that stays shuts the face, and limits the growth by assumption. A lack of deposition by the precursor alone, or a window's upper end, is therefore no sign that it's stable. In the other limit, if its carbon can also become graphite with no barrier, which may be too easy, the precursor alone first goes on depositing at 550 °C in rev-vdW-DF2. Only bare C atoms and chains become graphite, so any other fragments can jam the face, and delay that by over 100 K. Near or below the simulated amounts of Si*, DFT's layers rebuild the face or react, so their saturation is unsure, and a real face may go on reacting."}, {"member": "Si3H8", "note": "None up to 923 K in rev-vdW-DF2, r²SCAN+rVV10, optB88-vdW and RPBE. The cycles already deposit from 898 K in rev-vdW-DF2 (solid C), 873 K in optB88-vdW (solid C) and 848 K in RPBE (solid C), and only the favouring of that solid keeps this from counting. How much of it would form wasn't calculated. Any metal from the precursor by itself grows at this compound face's rates, though it would soon cover the face, so such growth may be false. The precursor's carbon has no sink in the model's main runs, so any that stays shuts the face, and limits the growth by assumption. A lack of deposition by the precursor alone, or a window's upper end, is therefore no sign that it's stable. In the other limit, if its carbon can also become graphite with no barrier, which may be too easy, the precursor alone first goes on depositing at 550 °C in rev-vdW-DF2. Only bare C atoms and chains become graphite, so any other fragments can jam the face, and delay that by over 100 K. Near or below the simulated amounts of Si*, DFT's layers rebuild the face or react, so their saturation is unsure, and a real face may go on reacting."}, {"member": "SiCl4 and then H2", "note": "None up to 923 K in rev-vdW-DF2, r²SCAN+rVV10, optB88-vdW and RPBE. The cycles already deposit from 773 K in rev-vdW-DF2 (solid C), and only the favouring of that solid keeps this from counting. How much of it would form wasn't calculated. Any metal from the precursor by itself grows at this compound face's rates, though it would soon cover the face, so such growth may be false. The precursor's carbon has no sink in the model's main runs, so any that stays shuts the face, and limits the growth by assumption. A lack of deposition by the precursor alone, or a window's upper end, is therefore no sign that it's stable. In the other limit, if its carbon can also become graphite with no barrier, which may be too easy, the precursor alone first goes on depositing at 550 °C in rev-vdW-DF2. Only bare C atoms and chains become graphite, so any other fragments can jam the face, and delay that by over 100 K. "}, {"member": "SiH2Cl2", "note": "None up to 923 K in r²SCAN+rVV10 and RPBE. With shared crowding, 923 K. The cycles already deposit from 823 K in rev-vdW-DF2 (solid C), 898 K in r²SCAN+rVV10 (solid SiC), 823 K in optB88-vdW (solid C) and 848 K in RPBE (solid C), and only the favouring of that solid keeps this from counting. How much of it would form wasn't calculated. Any metal from the precursor by itself grows at this compound face's rates, though it would soon cover the face, so such growth may be false. The precursor's carbon has no sink in the model's main runs, so any that stays shuts the face, and limits the growth by assumption. A lack of deposition by the precursor alone, or a window's upper end, is therefore no sign that it's stable. In the other limit, if its carbon can also become graphite with no barrier, which may be too easy, the precursor alone first goes on depositing at 550 °C in rev-vdW-DF2. Only bare C atoms and chains become graphite, so any other fragments can jam the face, and delay that by over 100 K. Near or below the simulated amounts of Si*, DFT's layers rebuild the face or react, so their saturation is unsure, and a real face may go on reacting.", "rev-vdW-DF2": 873.0, "optB88-vdW": 898.0}, {"member": "SiH2I2", "note": "None up to 923 K in rev-vdW-DF2, r²SCAN+rVV10, optB88-vdW and RPBE. The cycles already deposit from 848 K in rev-vdW-DF2 (solid C), 848 K in optB88-vdW (solid C) and 848 K in RPBE (solid C), and only the favouring of that solid keeps this from counting. How much of it would form wasn't calculated. Any metal from the precursor by itself grows at this compound face's rates, though it would soon cover the face, so such growth may be false. The precursor's carbon has no sink in the model's main runs, so any that stays shuts the face, and limits the growth by assumption. A lack of deposition by the precursor alone, or a window's upper end, is therefore no sign that it's stable. In the other limit, if its carbon can also become graphite with no barrier, which may be too easy, the precursor alone first goes on depositing at 550 °C in rev-vdW-DF2. Only bare C atoms and chains become graphite, so any other fragments can jam the face, and delay that by over 100 K. Near or below the simulated amounts of Si*, DFT's layers rebuild the face or react, so their saturation is unsure, and a real face may go on reacting."}, {"member": "SiH3CH3", "note": "None up to 923 K in rev-vdW-DF2, r²SCAN+rVV10, optB88-vdW and RPBE. The cycles already deposit from 898 K in rev-vdW-DF2 (solid C), 873 K in optB88-vdW (solid SiC) and 848 K in RPBE (solid C), and only the favouring of that solid keeps this from counting. How much of it would form wasn't calculated. Any metal from the precursor by itself grows at this compound face's rates, though it would soon cover the face, so such growth may be false. The precursor's carbon has no sink in the model's main runs, so any that stays shuts the face, and limits the growth by assumption. A lack of deposition by the precursor alone, or a window's upper end, is therefore no sign that it's stable. In the other limit, if its carbon can also become graphite with no barrier, which may be too easy, the precursor alone first goes on depositing at 550 °C in rev-vdW-DF2. Only bare C atoms and chains become graphite, so any other fragments can jam the face, and delay that by over 100 K. Near or below the simulated amounts of Si*, DFT's layers rebuild the face or react, so their saturation is unsure, and a real face may go on reacting."}, {"member": "SiH3Cl", "note": "None up to 923 K in rev-vdW-DF2, r²SCAN+rVV10, optB88-vdW and RPBE. The cycles already deposit from 898 K in rev-vdW-DF2 (solid SiC), 873 K in optB88-vdW (solid SiC) and 848 K in RPBE (solid C), and only the favouring of that solid keeps this from counting. How much of it would form wasn't calculated. Any metal from the precursor by itself grows at this compound face's rates, though it would soon cover the face, so such growth may be false. The precursor's carbon has no sink in the model's main runs, so any that stays shuts the face, and limits the growth by assumption. A lack of deposition by the precursor alone, or a window's upper end, is therefore no sign that it's stable. In the other limit, if its carbon can also become graphite with no barrier, which may be too easy, the precursor alone first goes on depositing at 550 °C in rev-vdW-DF2. Only bare C atoms and chains become graphite, so any other fragments can jam the face, and delay that by over 100 K. Near or below the simulated amounts of Si*, DFT's layers rebuild the face or react, so their saturation is unsure, and a real face may go on reacting."}, {"member": "SiH3N(CH3)2", "note": "None up to 923 K in rev-vdW-DF2, r²SCAN+rVV10, optB88-vdW and RPBE. The cycles already deposit from 873 K in rev-vdW-DF2 (solid C), 873 K in optB88-vdW (solid C) and 848 K in RPBE (solid C), and only the favouring of that solid keeps this from counting. How much of it would form wasn't calculated. Any metal from the precursor by itself grows at this compound face's rates, though it would soon cover the face, so such growth may be false. The precursor's carbon has no sink in the model's main runs, so any that stays shuts the face, and limits the growth by assumption. A lack of deposition by the precursor alone, or a window's upper end, is therefore no sign that it's stable. In the other limit, if its carbon can also become graphite with no barrier, which may be too easy, the precursor alone first goes on depositing at 550 °C in rev-vdW-DF2. Only bare C atoms and chains become graphite, so any other fragments can jam the face, and delay that by over 100 K. Near or below the simulated amounts of Si*, DFT's layers rebuild the face or react, so their saturation is unsure, and a real face may go on reacting."}, {"member": "SiH4", "note": "None up to 923 K in rev-vdW-DF2, r²SCAN+rVV10, optB88-vdW and RPBE. The cycles already deposit from 898 K in rev-vdW-DF2 (solid SiC), 898 K in optB88-vdW (solid SiC) and 848 K in RPBE (solid C), and only the favouring of that solid keeps this from counting. How much of it would form wasn't calculated. Any metal from the precursor by itself grows at this compound face's rates, though it would soon cover the face, so such growth may be false. The precursor's carbon has no sink in the model's main runs, so any that stays shuts the face, and limits the growth by assumption. A lack of deposition by the precursor alone, or a window's upper end, is therefore no sign that it's stable. In the other limit, if its carbon can also become graphite with no barrier, which may be too easy, the precursor alone first goes on depositing at 550 °C in rev-vdW-DF2. Only bare C atoms and chains become graphite, so any other fragments can jam the face, and delay that by over 100 K. Near or below the simulated amounts of Si*, DFT's layers rebuild the face or react, so their saturation is unsure, and a real face may go on reacting."}, {"member": "SiH4 and then H2", "note": "None up to 923 K in RPBE. With shared crowding, 923 K. The cycles already deposit from 773 K in rev-vdW-DF2 (solid SiC), 798 K in r²SCAN+rVV10 (solid SiC), 798 K in optB88-vdW (solid SiC) and 823 K in RPBE (solid SiC), and only the favouring of that solid keeps this from counting. How much of it would form wasn't calculated. Any metal from the precursor by itself grows at this compound face's rates, though it would soon cover the face, so such growth may be false. The precursor's carbon has no sink in the model's main runs, so any that stays shuts the face, and limits the growth by assumption. A lack of deposition by the precursor alone, or a window's upper end, is therefore no sign that it's stable. In the other limit, if its carbon can also become graphite with no barrier, which may be too easy, the precursor alone first goes on depositing at 550 °C in rev-vdW-DF2. Only bare C atoms and chains become graphite, so any other fragments can jam the face, and delay that by over 100 K. Near or below the simulated amounts of Si*, DFT's layers rebuild the face or react, so their saturation is unsure, and a real face may go on reacting.", "rev-vdW-DF2": 848.0, "r²SCAN+rVV10": 898.0, "optB88-vdW": 873.0}, {"member": "SiHCl3 and then H2", "note": "None up to 923 K in rev-vdW-DF2, r²SCAN+rVV10 and optB88-vdW. The cycles already deposit from 773 K in rev-vdW-DF2 (solid C), and only the favouring of that solid keeps this from counting. How much of it would form wasn't calculated. At 575 °C in RPBE the deposit's ratio of Si to Pt is over an eighth off 1, so some or all of it is another silicide or the metal, though it counts as PtSi. Any metal from the precursor by itself grows at this compound face's rates, though it would soon cover the face, so such growth may be false. The precursor's carbon has no sink in the model's main runs, so any that stays shuts the face, and limits the growth by assumption. A lack of deposition by the precursor alone, or a window's upper end, is therefore no sign that it's stable. In the other limit, if its carbon can also become graphite with no barrier, which may be too easy, the precursor alone first goes on depositing at 550 °C in rev-vdW-DF2. Only bare C atoms and chains become graphite, so any other fragments can jam the face, and delay that by over 100 K. ", "RPBE": 823.0}], "agreement": {"margin": 25.0, "all methods but RPBE": {"on_each_member's_sign": {"agree": 2, "disagree": 0}, "on_each_pair's_order": {"agree": 0, "disagree": 0, "too_close_to_tell": 1}}, "all methods": {"on_each_member's_sign": {"agree": 2, "disagree": 0}, "on_each_pair's_order": {"agree": 0, "disagree": 0, "too_close_to_tell": 1}}, "optB88-vdW against rev-vdW-DF2": {"on_each_member's_sign": {"agree": 2, "disagree": 0}, "on_each_pair's_order": {"agree": 0, "disagree": 0, "too_close_to_tell": 1}, "mean_difference": 25.0, "mean_absolute_difference_as_percent_of_the_mean_size": 2.9, "mean_absolute_difference_in_changes_between_members_as_percent_of_their_mean_size": null}}}, {"quantity": "the width of the film's window of self-limited growth up to 400 °C, in K (25 for each temperature in it)", "methods_and_checks": ["Our own mean-field simulations of thermal ALD on one face of the film, every 25 °C from 50 to 650 °C, with rate constants from plane-wave DFT: rev-vdW-DF2's structures and vibrations, and each functional's single points. Doses are 10 Pa of the precursor for 2 s and 100 Pa of each co-reactant for 10 s. optB88-vdW is close kin to rev-vdW-DF2, and RPBE has no dispersion, which can give a molecule a false barrier to landing. The model has only the film's own surface and buries free carbon only where a quantity says so, so it can miss the decomposition that ends a real window. It assumes that by-products never return, so that an uphill cycle can run, that a dose of Si or B limits itself, and that just one layer of a compound film can react in a cycle, and mixes freely. It also assumes that H and a co-reactant's own species don't crowd the precursor's, though in DFT's layers they do. Many windows rest on that, so a note gives rev-vdW-DF2's value with shared crowding where it differs. Each cycle has its own list of steps, whose choice can change a carbon-bearing precursor's growth hundreds of times, and decide whether there is any. A full layer can jam, since a step's products need their whole size in it, which can give a false lack of growth. Growth can be very sensitive to those sizes: making one residue 7% smaller cut one cycle's a hundredfold, and giving fragments that differ only in H their own sizes, in place of one, moved some onsets by over 200 K, in several functionals alike. Growth counts as the film's where it's near its composition, the precursor doesn't go on depositing with its residues, and no one foreign solid stays favoured, with over one atom a nm² of its foreign elements on the face, through all the doses (in unlimited growth, the precursor's) of the last cycle, or of most of the last ones where they swing. One usually is after some dose, so a real film may be impure. Growth doesn't count as self-limited where a longer dose of the precursor, or of a co-reactant with Al or Zn, was found to raise the deposit steeply, to several layers. All four functionals put every checked deposition from a halide, a carbonyl or RuO4 too far uphill, by about half of its enthalpy's mean size, so a lack of growth, or etching, may be false even where they agree. This model missed our pass mark against published processes (70% of each outcome right, and temperatures within 50 K, better than guessing their median and 75% in order). So did an earlier version, whose cases guided its changes. It ran at its own doses, on flat faces, and is fitted to no case, but wasn't built blind to any. Growth counted, self-limited or not, at any temperature that the paper tried, unless one foreign solid stayed favoured. The figures are rev-vdW-DF2's. Its new cases are too few for a pass. Of 6 processes that grew the metal, it grew it in 3, but all of those are just old cases with one more dose. In 6 that grew an oxide or a nitride, it grew no metal, but nothing else either. For 7 precursors, its temperatures of decomposition were a mean 219 K from the published ones (42% of the absolute temperature; +162 K with its sign), or 120 K (23%; +40 K) if their carbon can become graphite, against 85 K for guessing their median. Many of the published ones are only upper bounds, and one is disputed. On the old cases, which are no test of the changes, it grew the metal in 19 of the 24 that did (RPBE in 4, and rev-vdW-DF2 in 2 if every adsorbate crowds every other), and wrongly in 3 of the 11 that didn't. It was off by 78 K (16%; +58 K) in 18 lowest reported temperatures of growth, against 47 K for guessing, and by 267 K (50%; +255 K) in 8 of decomposition, or 126 K (24%; +37 K) with graphite, against 86 K. Temperatures outside 50 to 650 °C count as those ends, and without graphite 9 of the 15 precursors didn't decompose below 650 °C. Most of the processes that grew the metal burn the ligands of Ru, Rh or Ir, and none confirms the model's growth from a chloride, or of a silicide or an aluminide. The model also missed our pass mark on published processes for Co, Cu, Ni, Pt, W and four nitrides, with no silicide or aluminide among them. They were listed beforehand, but the model was then changed after runs on closely related cycles, and a few weren't calculated. In rev-vdW-DF2 it grew the metal in 13 of 15 that did (7 if every adsorbate crowds every other, and 4 in RPBE), though two of those were only a Cu precursor's own decomposition. The count stayed at 13 until more of nitrogen's steps were added, which made it 14, but that came after these results had been seen, so the gain is no test. It grew the metal in just 2 of 12 more that had been set aside as poorer tests. It grew a conducting nitride in 2 of 10 that did, and only from 450 °C. Of 28 that gave an oxide, another nitride or nothing, it wrongly grew the conductor in 11 (4 with that crowding), and nothing in 14. With O₂ or O₃ as the only co-reactant, all 12 processes of Co, Cu, Ni and W really gave oxides, but it gave the metal in 7. It was off by a mean 122 K (23% of the absolute temperature; +89 K with its sign) in 11 lowest reported temperatures of growth, most of all on the nitrides, against 79 K for guessing their median. In 11 temperatures of decomposition, many only bounds and none on Cu or Ni, it was off by 264 K (51%; +264 K), or 135 K (26%; +84 K) with graphite, against 66 K. Those figures count as 650 °C the 2 that didn't grow below that, and the 7 that didn't decompose (1 with graphite)."], "members": [{"member": "Si2Cl6 and then H2", "note": "At 600 to 650 °C in rev-vdW-DF2 the deposit's ratio of Si to Pt is over an eighth off 1, so some or all of it is another silicide or the metal, though it counts as PtSi. Any metal from the precursor by itself grows at this compound face's rates, though it would soon cover the face, so such growth may be false. The precursor's carbon has no sink in the model's main runs, so any that stays shuts the face, and limits the growth by assumption. A lack of deposition by the precursor alone, or a window's upper end, is therefore no sign that it's stable. In the other limit, if its carbon can also become graphite with no barrier, which may be too easy, the precursor alone first goes on depositing at 550 °C in rev-vdW-DF2. Only bare C atoms and chains become graphite, so any other fragments can jam the face, and delay that by over 100 K. ", "rev-vdW-DF2": 0.0, "r²SCAN+rVV10": 0.0, "optB88-vdW": 0.0, "RPBE": 0.0}, {"member": "Si2H6", "note": "Any metal from the precursor by itself grows at this compound face's rates, though it would soon cover the face, so such growth may be false. The precursor's carbon has no sink in the model's main runs, so any that stays shuts the face, and limits the growth by assumption. A lack of deposition by the precursor alone, or a window's upper end, is therefore no sign that it's stable. In the other limit, if its carbon can also become graphite with no barrier, which may be too easy, the precursor alone first goes on depositing at 550 °C in rev-vdW-DF2. Only bare C atoms and chains become graphite, so any other fragments can jam the face, and delay that by over 100 K. Near or below the simulated amounts of Si*, DFT's layers rebuild the face or react, so their saturation is unsure, and a real face may go on reacting.", "rev-vdW-DF2": 0.0, "r²SCAN+rVV10": 0.0, "optB88-vdW": 0.0, "RPBE": 0.0}, {"member": "Si3H8", "note": "Any metal from the precursor by itself grows at this compound face's rates, though it would soon cover the face, so such growth may be false. The precursor's carbon has no sink in the model's main runs, so any that stays shuts the face, and limits the growth by assumption. A lack of deposition by the precursor alone, or a window's upper end, is therefore no sign that it's stable. In the other limit, if its carbon can also become graphite with no barrier, which may be too easy, the precursor alone first goes on depositing at 550 °C in rev-vdW-DF2. Only bare C atoms and chains become graphite, so any other fragments can jam the face, and delay that by over 100 K. Near or below the simulated amounts of Si*, DFT's layers rebuild the face or react, so their saturation is unsure, and a real face may go on reacting.", "rev-vdW-DF2": 0.0, "r²SCAN+rVV10": 0.0, "optB88-vdW": 0.0, "RPBE": 0.0}, {"member": "SiCl4 and then H2", "note": "Any metal from the precursor by itself grows at this compound face's rates, though it would soon cover the face, so such growth may be false. The precursor's carbon has no sink in the model's main runs, so any that stays shuts the face, and limits the growth by assumption. A lack of deposition by the precursor alone, or a window's upper end, is therefore no sign that it's stable. In the other limit, if its carbon can also become graphite with no barrier, which may be too easy, the precursor alone first goes on depositing at 550 °C in rev-vdW-DF2. Only bare C atoms and chains become graphite, so any other fragments can jam the face, and delay that by over 100 K. ", "rev-vdW-DF2": 0.0, "r²SCAN+rVV10": 0.0, "optB88-vdW": 0.0, "RPBE": 0.0}, {"member": "SiH2Cl2", "note": "Any metal from the precursor by itself grows at this compound face's rates, though it would soon cover the face, so such growth may be false. The precursor's carbon has no sink in the model's main runs, so any that stays shuts the face, and limits the growth by assumption. A lack of deposition by the precursor alone, or a window's upper end, is therefore no sign that it's stable. In the other limit, if its carbon can also become graphite with no barrier, which may be too easy, the precursor alone first goes on depositing at 550 °C in rev-vdW-DF2. Only bare C atoms and chains become graphite, so any other fragments can jam the face, and delay that by over 100 K. Near or below the simulated amounts of Si*, DFT's layers rebuild the face or react, so their saturation is unsure, and a real face may go on reacting.", "rev-vdW-DF2": 0.0, "r²SCAN+rVV10": 0.0, "optB88-vdW": 0.0, "RPBE": 0.0}, {"member": "SiH2I2", "note": "Any metal from the precursor by itself grows at this compound face's rates, though it would soon cover the face, so such growth may be false. The precursor's carbon has no sink in the model's main runs, so any that stays shuts the face, and limits the growth by assumption. A lack of deposition by the precursor alone, or a window's upper end, is therefore no sign that it's stable. In the other limit, if its carbon can also become graphite with no barrier, which may be too easy, the precursor alone first goes on depositing at 550 °C in rev-vdW-DF2. Only bare C atoms and chains become graphite, so any other fragments can jam the face, and delay that by over 100 K. Near or below the simulated amounts of Si*, DFT's layers rebuild the face or react, so their saturation is unsure, and a real face may go on reacting.", "rev-vdW-DF2": 0.0, "r²SCAN+rVV10": 0.0, "optB88-vdW": 0.0, "RPBE": 0.0}, {"member": "SiH3CH3", "note": "Any metal from the precursor by itself grows at this compound face's rates, though it would soon cover the face, so such growth may be false. The precursor's carbon has no sink in the model's main runs, so any that stays shuts the face, and limits the growth by assumption. A lack of deposition by the precursor alone, or a window's upper end, is therefore no sign that it's stable. In the other limit, if its carbon can also become graphite with no barrier, which may be too easy, the precursor alone first goes on depositing at 550 °C in rev-vdW-DF2. Only bare C atoms and chains become graphite, so any other fragments can jam the face, and delay that by over 100 K. Near or below the simulated amounts of Si*, DFT's layers rebuild the face or react, so their saturation is unsure, and a real face may go on reacting.", "rev-vdW-DF2": 0.0, "r²SCAN+rVV10": 0.0, "optB88-vdW": 0.0, "RPBE": 0.0}, {"member": "SiH3Cl", "note": "Any metal from the precursor by itself grows at this compound face's rates, though it would soon cover the face, so such growth may be false. The precursor's carbon has no sink in the model's main runs, so any that stays shuts the face, and limits the growth by assumption. A lack of deposition by the precursor alone, or a window's upper end, is therefore no sign that it's stable. In the other limit, if its carbon can also become graphite with no barrier, which may be too easy, the precursor alone first goes on depositing at 550 °C in rev-vdW-DF2. Only bare C atoms and chains become graphite, so any other fragments can jam the face, and delay that by over 100 K. Near or below the simulated amounts of Si*, DFT's layers rebuild the face or react, so their saturation is unsure, and a real face may go on reacting.", "rev-vdW-DF2": 0.0, "r²SCAN+rVV10": 0.0, "optB88-vdW": 0.0, "RPBE": 0.0}, {"member": "SiH3N(CH3)2", "note": "Any metal from the precursor by itself grows at this compound face's rates, though it would soon cover the face, so such growth may be false. The precursor's carbon has no sink in the model's main runs, so any that stays shuts the face, and limits the growth by assumption. A lack of deposition by the precursor alone, or a window's upper end, is therefore no sign that it's stable. In the other limit, if its carbon can also become graphite with no barrier, which may be too easy, the precursor alone first goes on depositing at 550 °C in rev-vdW-DF2. Only bare C atoms and chains become graphite, so any other fragments can jam the face, and delay that by over 100 K. Near or below the simulated amounts of Si*, DFT's layers rebuild the face or react, so their saturation is unsure, and a real face may go on reacting.", "rev-vdW-DF2": 0.0, "r²SCAN+rVV10": 0.0, "optB88-vdW": 0.0, "RPBE": 0.0}, {"member": "SiH4", "note": "Any metal from the precursor by itself grows at this compound face's rates, though it would soon cover the face, so such growth may be false. The precursor's carbon has no sink in the model's main runs, so any that stays shuts the face, and limits the growth by assumption. A lack of deposition by the precursor alone, or a window's upper end, is therefore no sign that it's stable. In the other limit, if its carbon can also become graphite with no barrier, which may be too easy, the precursor alone first goes on depositing at 550 °C in rev-vdW-DF2. Only bare C atoms and chains become graphite, so any other fragments can jam the face, and delay that by over 100 K. Near or below the simulated amounts of Si*, DFT's layers rebuild the face or react, so their saturation is unsure, and a real face may go on reacting.", "rev-vdW-DF2": 0.0, "r²SCAN+rVV10": 0.0, "optB88-vdW": 0.0, "RPBE": 0.0}, {"member": "SiH4 and then H2", "note": "Any metal from the precursor by itself grows at this compound face's rates, though it would soon cover the face, so such growth may be false. The precursor's carbon has no sink in the model's main runs, so any that stays shuts the face, and limits the growth by assumption. A lack of deposition by the precursor alone, or a window's upper end, is therefore no sign that it's stable. In the other limit, if its carbon can also become graphite with no barrier, which may be too easy, the precursor alone first goes on depositing at 550 °C in rev-vdW-DF2. Only bare C atoms and chains become graphite, so any other fragments can jam the face, and delay that by over 100 K. Near or below the simulated amounts of Si*, DFT's layers rebuild the face or react, so their saturation is unsure, and a real face may go on reacting.", "rev-vdW-DF2": 0.0, "r²SCAN+rVV10": 0.0, "optB88-vdW": 0.0, "RPBE": 0.0}, {"member": "SiHCl3 and then H2", "note": "At 575 °C in RPBE the deposit's ratio of Si to Pt is over an eighth off 1, so some or all of it is another silicide or the metal, though it counts as PtSi. Any metal from the precursor by itself grows at this compound face's rates, though it would soon cover the face, so such growth may be false. The precursor's carbon has no sink in the model's main runs, so any that stays shuts the face, and limits the growth by assumption. A lack of deposition by the precursor alone, or a window's upper end, is therefore no sign that it's stable. In the other limit, if its carbon can also become graphite with no barrier, which may be too easy, the precursor alone first goes on depositing at 550 °C in rev-vdW-DF2. Only bare C atoms and chains become graphite, so any other fragments can jam the face, and delay that by over 100 K. ", "rev-vdW-DF2": 0.0, "r²SCAN+rVV10": 0.0, "optB88-vdW": 0.0, "RPBE": 0.0}], "agreement": {"margin": 25.0, "all methods but RPBE": {"on_each_member's_sign": {"agree": 0, "disagree": 0, "too_close_to_tell": 12}, "on_each_pair's_order": {"agree": 0, "disagree": 0, "too_close_to_tell": 66}}, "all methods": {"on_each_member's_sign": {"agree": 0, "disagree": 0, "too_close_to_tell": 12}, "on_each_pair's_order": {"agree": 0, "disagree": 0, "too_close_to_tell": 66}}, "r²SCAN+rVV10 against rev-vdW-DF2": {"on_each_member's_sign": {"agree": 0, "disagree": 0, "too_close_to_tell": 12}, "on_each_pair's_order": {"agree": 0, "disagree": 0, "too_close_to_tell": 66}, "mean_difference": 0.0, "mean_absolute_difference_as_percent_of_the_mean_size": null, "mean_absolute_difference_in_changes_between_members_as_percent_of_their_mean_size": null}, "optB88-vdW against rev-vdW-DF2": {"on_each_member's_sign": {"agree": 0, "disagree": 0, "too_close_to_tell": 12}, "on_each_pair's_order": {"agree": 0, "disagree": 0, "too_close_to_tell": 66}, "mean_difference": 0.0, "mean_absolute_difference_as_percent_of_the_mean_size": null, "mean_absolute_difference_in_changes_between_members_as_percent_of_their_mean_size": null}, "RPBE against rev-vdW-DF2": {"on_each_member's_sign": {"agree": 0, "disagree": 0, "too_close_to_tell": 12}, "on_each_pair's_order": {"agree": 0, "disagree": 0, "too_close_to_tell": 66}, "mean_difference": 0.0, "mean_absolute_difference_as_percent_of_the_mean_size": null, "mean_absolute_difference_in_changes_between_members_as_percent_of_their_mean_size": null}}}]}